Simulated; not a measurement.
{"property": "segregation of a dopant, solute or vacancy to a planar fault", "host": "AlAs", "host_structure": "zinc-blende", "fault": "antiphase boundary on (1 1 0)", "guest": "B on a site of Al, neutral", "series": ["Guests on sites of Al at the antiphase boundary on (1 1 0) in zinc-blende AlAs"], "definition": "A segregation energy is that of the cell with the guest at a site, less that with it at the reference, 9.1 Å from the fault's middle. A negative one means that the fault binds the guest. The two elements change places across the boundary, so that as built like atoms bond, as many of each. As the clean fault relaxed, its two sides moved 0.4 Å sideways from the ideal structure's. The record is for this charge alone, which needn't be the stable one.", "method": "r²SCAN, with plane waves and PAW, in a fixed periodic cell of 216 sites, in which the faults lie 18 Å apart and the guest 11.4 Å from its images. The learned potential PET-MAD, which knows no charge, relaxed 20 starts, with the guest or its neighbours pushed off each site. r²SCAN relaxed every atom, from each ideal site, shaken and without symmetry. The plane waves faded out smoothly about a cutoff of 390 eV, with Gaussian smearing of 0.01 eV, and energies are taken to zero width. The k-mesh was 2×2×1, shifted off Γ. The DFT code's search for lower electronic states ran on each final structure, and included magnetic ones. HSE06 and PBEsol repeated the main sites as single points on r²SCAN's structures, at 300 and 300 eV. The structures were scaled by 0.999 for PBEsol, which brings the pure host to that functional's own volume. There is no spin–orbit coupling, and no vibration or temperature. Neighbours are listed out to 3.00 Å, or to 1.22 times the nearest one's distance if that is more.", "known_errors": "No segregation energy has been checked against a measurement. Wider or longer cells moved ten guests' energies by 0.003 eV (3%) on average, and at most by 0.019. A search with about three times the starts, and harder shakes, changed one of 32 cases drawn at random by over 0.01 eV: an interstitial H, by 0.08. None of those guests had a lone pair.", "doubts": ["Some of these results are doubtful; see the notes after them."], "segregation_energy_on_the_site_nearest_the_fault's_middle_eV": {"r2SCAN": -0.775, "HSE06": -0.711, "PBEsol": -0.648}, "agreement": "The methods agree on the sign. They span 0.127, or 18% of their mean size.", "sites": [{"height_ang": -0.99, "segregation_energy_eV": {"r2SCAN": -0.775, "HSE06": -0.711, "PBEsol": -0.648}, "r2SCAN": {"without_the_guest": {"neighbours_ang": "1 As at 2.462, 2 As at 2.484, 1 Al at 2.539"}, "neighbours_ang": "1 As at 2.171, 2 As at 2.176, 1 Al at 2.201", "move_off_the_site_ang": 0.02, "gap_on_a_mesh_that_misses_the_band_edges_eV": 1.54}}, {"height_ang": -3.05, "segregation_energy_eV": {"r2SCAN": 0.022, "HSE06": 0.041, "PBEsol": 0.035}, "r2SCAN": {"without_the_guest": {"neighbours_ang": "2 As at 2.451, 1 As at 2.470, 1 As at 2.492"}, "neighbours_ang": "2 As at 2.170, 2 As at 2.186", "move_off_the_site_ang": 0.01, "gap_on_a_mesh_that_misses_the_band_edges_eV": 1.54}}, {"height_ang": -5.09, "segregation_energy_eV": {"r2SCAN": -0.075}, "r2SCAN": {"without_the_guest": {"neighbours_ang": "1 As at 2.444, 3 As at 2.457"}, "neighbours_ang": "1 As at 2.148, 1 As at 2.164, 2 As at 2.183", "move_off_the_site_ang": 0.01, "gap_on_a_mesh_that_misses_the_band_edges_eV": 1.57}}, {"height_ang": -7.07, "segregation_energy_eV": {"r2SCAN": 0.074}, "r2SCAN": {"without_the_guest": {"neighbours_ang": "2 As at 2.458, 2 As at 2.467"}, "neighbours_ang": "2 As at 2.176, 2 As at 2.182", "move_off_the_site_ang": 0.01, "gap_on_a_mesh_that_misses_the_band_edges_eV": 1.57}}, {"height_ang": 9.09, "role": "the reference", "stands_at_eV": 0.0, "r2SCAN": {"without_the_guest": {"neighbours_ang": "2 As at 2.453, 2 As at 2.460"}, "neighbours_ang": "2 As at 2.164, 2 As at 2.185", "move_off_the_site_ang": 0.01, "gap_on_a_mesh_that_misses_the_band_edges_eV": 1.58}}], "relaxation_volume_at_the_reference_from_the_cell's_pressure_r2SCAN_ang3": -20.9, "clean_fault_r2SCAN": {"energy_mJ_per_m2": 978, "expansion_along_the_normal_ang": 0.1, "volume_for_each_site_ang3": 23.02}, "perfect_crystal_r2SCAN": {"space_group": "F-43m (216)", "unstrained_cell_to_which_the_indices_refer": {"a_ang": 5.679, "b_ang": 5.679, "c_ang": 5.679, "alpha": 90.0, "beta": 90.0, "gamma": 90.0}, "bulk_modulus_at_fixed_shape_and_sites_GPa": 76, "unstrained_gap_eV": 1.81}, "structures_r2SCAN": {"about": "The atoms are those nearest the guest, in Å from it, with z along the fault's normal.", "cell_ang": [[0.0, 11.358, 0.0], [-12.047, 0.0, 0.0], [0.0, 0.0, 36.341]], "at_a_height_of_-0.99_ang": ["B 0.000 0.000 0.000", "As 0.000 -1.160 -1.835", "As 1.784 1.242 -0.083", "As -1.784 1.242 -0.083", "Al 0.000 -1.377 1.717", "As -1.972 2.550 2.018", "As 1.973 2.550 2.018", "Al 1.985 -2.660 -1.996", "Al -1.984 -2.660 -1.996", "Al 3.972 -0.042 0.000", "Al -3.972 -0.043 0.000", "Al 0.000 0.108 -3.985", "As 0.000 -0.322 3.975", "Al 1.953 2.890 -2.008", "Al -1.953 2.890 -2.008", "As 1.942 -2.972 2.012", "As -1.942 -2.972 2.012", "Al 0.000 4.059 1.970"], "at_the_reference": ["B 0.000 0.000 0.000", "As 0.001 1.249 -1.767", "As 0.000 1.249 1.767", "As 1.787 -1.258 0.001", "As -1.787 -1.258 0.000", "Al 0.000 -0.020 -3.906", "Al 0.000 -0.020 3.907", "Al 1.975 2.770 -1.957", "Al 1.975 2.769 1.957", "Al -1.974 2.770 -1.957", "Al -1.974 2.769 1.958", "Al 1.960 -2.783 -1.974", "Al -1.959 -2.783 -1.975", "Al 1.960 -2.783 1.976", "Al -1.959 -2.783 1.976", "Al -3.960 0.002 0.000", "Al 3.961 0.003 0.000"]}, "notes_on_the_results": {"doubts": ["The two farthest sites differ by 0.074 eV, or 10% of the largest energy near the fault, so the reference is that uncertain."]}, "run_times": ["r²SCAN relaxation of the perfect crystal, in the DFT code (2 atoms): 7 s on 8 vCPUs (AMD EPYC).", "a search of a boundary's structures on the learned potential PET-MAD (36 atoms): 32 s on 16 vCPUs (AMD EPYC).", "r²SCAN relaxation of a fault, with single points of it and of the perfect crystal, in the DFT code (36 atoms): 266 s on 16 vCPUs (AMD EPYC).", "a search of a guest's sites and forms on the learned potential PET-MAD (216 atoms): 109 s on 16 vCPUs (AMD EPYC).", "r²SCAN runs of the wide cell without a guest, in the DFT code, 2 runs (216 atoms): 44 to 139 s each on 16 vCPUs (AMD EPYC, AMD EPYC 9755).", "r²SCAN relaxation and single point of a guest at one site, in the DFT code, 5 runs (216 atoms): 466 to 1,234 s each on 16 vCPUs (Intel Xeon).", "HSE06 single points on r²SCAN's structures, in the DFT code (216 atoms): 64 s on one H100.", "PBEsol search for the perfect crystal's volume, in the DFT code (2 atoms): 4 s on 8 vCPUs (AMD EPYC).", "PBEsol single points on r²SCAN's structures, in the DFT code, 3 runs (216 atoms): 183 to 264 s each on 16 vCPUs (AMD EPYC 9755, Intel Xeon 6975P-C)."]}